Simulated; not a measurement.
{"formula": "La3ZnAlSe7", "space_group": "P6_3", "property": "band gap", "method": {"name": "HSE06, without phonons or spin–orbit coupling, but for the values that name the coupling", "program": "dft", "known_error": "In our tests on 150 semiconductors to which it gave 1 to 4 eV, HSE06 missed the measured gap by 0.3 eV on average, and was up to about 1 eV too narrow in ionic ones."}, "notes": ["HSE06's band edges were sought on its k-mesh, at points where the ground state's bands lie at or near their edges, and where its own levels pointed to a narrower gap. So a place that symmetry doesn't fix is usually taken from those bands, and is only rough.", "The change that spin–orbit coupling makes to the gap is from HSE06 made self-consistent with it.", "In our tests on 16 gaps under 4 eV, HSE06 with the coupling was 0.2 eV narrower than measured on average, and it can be 1 eV narrower in an ionic crystal.", "Coordinates of k are in the reciprocal axes of the conventional cell."], "values": {"band_gap_eV": 2.67, "gap_type": "indirect", "valence_top_at": "Γ", "conduction_bottom_at": "near k = (0.33, 0.33, 0.14)", "least_direct_gap_eV": 2.89, "least_direct_gap_at": "near k = (0, 0, 0.19)", "band_gap_with_spin_orbit_eV": 2.54, "valence_top_with_spin_orbit_at": "near k = (0.04, 0, 0)", "least_direct_gap_with_spin_orbit_eV": 2.73}, "structure": {"cell": {"a": 10.617, "c": 6.369}, "sites": [["La", "6c", 0.1443, 0.3745, 0], ["Zn", "2a", 0, 0, 0.0654], ["Al", "2b", "1/3", "2/3", 0.4145], ["Se", "2b", "1/3", "2/3", 0.7841], ["Se", "6c", 0.0959, 0.5754, 0.27], ["Se", "6c", 0.0995, 0.2544, 0.5329]], "relaxed_in": "r²SCAN+rVV10", "starting_structure": "a guess, made by putting other elements into another crystal's structure, and relaxing or resizing it with learned potentials"}, "ground_state": {"method": "r²SCAN+rVV10", "program": "dft", "energy_above_hull_meV_per_atom": 1, "band_gap_eV": 2.22, "magnetic_order": "none"}, "run_times": {"this_property": ["HSE06 single point with band energies (24 atoms, 36 k-points, bands at 6 k-points): 83 s on 32 vCPUs (AMD EPYC).", "HSE06 single point with band energies (24 atoms, 12 k-points, bands at 8 k-points): 2.5 min on 16 vCPUs (AMD EPYC).", "r²SCAN+SOC single point with band energies (24 atoms, 12 k-points, with a search for the band edges over many further k-points): 39 s on 16 vCPUs (AMD EPYC).", "HSE06+SOC single point with band energies (24 atoms, 12 k-points, bands at 4 k-points): 11 min on 32 vCPUs (AMD EPYC).", "r²SCAN single point (24 atoms, 36 k-points): 26 s on 4 vCPUs (AMD EPYC).", "r²SCAN single point (24 atoms, 96 k-points): 16 s on 16 vCPUs (AMD EPYC).", "r²SCAN single point with band energies, 2 runs (24 atoms, 36 k-points): 29 s (bands at 37 k-points) and 38 s (bands at 46 k-points) on 16 vCPUs (AMD EPYC).", "Together these used 8.1 vCPU-hours."]}}